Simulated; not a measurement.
{"material": "Pna2₁ MgGeN₂(010) on Pmc2₁ InGaN₂(010) [wurtzite (10-10)]", "family": "junctions of semiconductors and insulators", "design": {"substrate": "InGaN2", "film": "MgGeN2", "fit": 1}, "method": "One abrupt interface between two stoichiometric slabs in vacuum, at 0 K, with the film strained to the substrate. Indices are on the axes of each space group's standard setting. Each crystal was relaxed beforehand in r²SCAN+rVV10 in VASP. The learned potential PET-MAD ranked its faces and endings, and with D3 chose the arrangement, and but for magnetic metals and some other magnets set the film's thinning and inner displacements and each slab's far face, which DFT holds as they are. r²SCAN+rVV10 in our DFT code (PAW, 480 eV, dipole correction) relaxed up to 6 Å on each side of the interface, and the same atoms of each slab alone, for up to three pairs of endings. The values are those of the pair with the highest work of separation less the cost of its two cuts, which is the potential's less what the bare slabs gain in DFT. Band edges are those of the unstrained bulk crystals in HSE06, plus any spin–orbit shift from r²SCAN in VASP, lined up by the atoms' potentials in each slab's middle, and followed to the interface along any field there.", "check_against_measurements": {"summary": "The valence offsets were compared with published measurements on 103 pairs, whatever face was measured, and the conduction offsets on 40, many of them derived from measured gaps. They were 0.91 and 0.93 eV off (root mean square). Half of the valence offsets were within 0.38 eV, but 19 missed by over 1 eV, and the worst by 3.9 eV. Sorted afterwards, those with a face that is said to be made neutral by a partly filled plane, or with a warning of a field, did no better than predicting no change, and those with a gap of over 6 eV were about 1.2 eV off. The work and the dipole are unchecked. About a fifth of the library was added after this comparison: most of its magnets, ordered alloys and semimetals, every crystal of over 24 atoms, and those with Pr, Nd or a noble gas.", "properties": {"valence offset": {"bar": "missed, with a mean error in a change of 0.92 eV, against a bar of 0.35 and 1.76 for predicting no change", "least_change_taken_as_resolved": "0.95 eV"}, "conduction offset": {"bar": "missed, with a mean error in a change of 0.70 eV, against a bar of 0.35 and 1.42 for predicting no change", "least_change_taken_as_resolved": "0.95 eV"}}}, "warnings": ["Under this face, InGaN₂'s ordered cell has planes with unlike shares of In and Ga, where a random alloy's are alike. So its bare levels and the values belong to this ordering and ending, and needn't be the alloy's.", "InGaN₂ is a small ordered cell, which stands for a crystal whose mixed atoms are usually disordered. Its gap and band edges may differ from a random one's by a few tenths of an eV.", "Nothing tests how far the two crystals would react in time, or whether this interface could be grown. Other faces, endings or oxygen contents can give very different values."], "substrate": {"formula": "InGaN2", "space_group": "Pmc2_1", "lattice_lengths_A": [3.341, 5.848, 5.45], "face": "(010)", "cells_in_the_ending": 1, "outer_planes_before_relaxing": "GaN, InN at 1.0 Å", "on_the_relaxed_bare_face": "each element's outermost atom lies at a depth of 0.0 Å for N, 0.4 Å for Ga and 0.9 Å for In", "hse06_gap_eV": 1.59, "r2scan_rvv10_gap_without_spin_orbit_coupling_eV": 0.82, "spin_orbit_coupling_included": true, "bare_ionisation_energy_eV": 6.57, "bare_electron_affinity_eV": 4.97}, "film": {"formula": "MgGeN2", "space_group": "Pna2_1", "lattice_lengths_A": [5.491, 6.593, 5.162], "face": "(010)", "cells_in_the_ending": 1, "outer_planes_before_relaxing": "MgGeN₂, MgGeN₂ at 1.8 Å", "on_the_relaxed_bare_face": "each element's outermost atom lies at a depth of 0.0 Å for N, 0.1 Å for Mg and 0.4 Å for Ge", "note": "The lattice lengths are the unstrained crystal's, and the bare levels the strained film's.", "hse06_gap_eV": 4.17, "r2scan_rvv10_gap_without_spin_orbit_coupling_eV": 3.33, "spin_orbit_coupling_included": true, "bare_ionisation_energy_eV": 6.48, "bare_electron_affinity_eV": 2.31}, "fit": "2 cells of MgGeN₂(010) on 3 of InGaN₂(010), with [100] along [001], in 54.6 Å² and 192 atoms; the film is strained by −0.7% and −2.9% in the plane and +1.7% along its normal", "values": {"valence_offset_eV": 0.05, "conduction_offset_eV": 2.62, "work_of_separation_J_per_m2": 1.9, "shortest_distance_across_A": 1.88, "interface_dipole_eV": -0.04, "alignment": "between types I and II, as the two valence edges are nearly level"}, "standard_errors": {}, "definitions": {"valence_offset_eV": "The film's valence edge less the substrate's.", "conduction_offset_eV": "The film's conduction edge less the substrate's.", "work_of_separation_J_per_m2": "The energy to part the interface into two relaxed slabs, with the film still strained.", "shortest_distance_across_A": "The shortest distance between an atom of the substrate and one of the film.", "interface_dipole_eV": "How far joining raises the film's levels against the substrate's, from where a common vacuum level puts them."}, "search": ["the learned potential PET-MAD, with D3's dispersion, relaxed 64 placings of 4 pairs of endings, and has a work of separation of 1.85 J/m² for this one", "InGaN₂ ends, before relaxing and in one cell of its face, in GaN, InN at 1.0 Å", "MgGeN₂ ends, before relaxing and in one cell of its face, in MgGeN₂, MgGeN₂ at 1.8 Å", "InGaN₂'s indices are on its ordered cell's axes, and its (010) is the (10-10) face of its parent wurtzite"], "other_endings": ["in the same DFT with InGaN₂ ending in InN, GaN at 1.0 Å, GaN at 2.8 Å, which ranks 0.08 J/m² behind: valence offset −1.17 eV, conduction offset +1.40 eV, dipole −0.52 eV and work of separation 1.78 J/m², with a bare ionisation energy of 5.83 eV for InGaN₂ and N–N nearest across (its joined cell's furthest atom, of Ge, moved 0.55 Å)", "in the same DFT with InGaN₂ ending in InN, GaN at 1.0 Å, GaN at 2.8 Å and MgGeN₂ ending in another arrangement of the same planes, which ranks 0.30 J/m² behind: valence offset −1.00 eV, conduction offset +1.58 eV, dipole −0.37 eV and work of separation 1.68 J/m², with a bare ionisation energy of 5.83 eV for InGaN₂, a bare ionisation energy of 6.45 eV for MgGeN₂ and Mg–N nearest across (its joined cell's furthest atom, of Ge, moved 0.46 Å)"], "bonding": "shortest distance across 1.88 Å (N–Ga, the film's atom first); contacts within 1.17 times their covalent radii and 0.7 Å of both atoms' shortest: N–Ga 3.7 per nm² at 1.88–1.94 Å, Ge–N 3.7 per nm² at 1.93–1.99 Å, Mg–Ga 1.8 per nm² at 2.95 Å", "structure": {"cell_A": [[0.0, 5.45, 0.0], [-10.023, 0.0, 0.0], [0.0, 0.0, 56.0]], "symbols": "N Ga N In In N Ga N N Ga N In In N Ga N N Ga N In In N Ga N N Ga N In In N Ga N N Ga N In In N Ga N N Ga N In In N Ga N N Ga N In In N Ga N N Ga N In In N Ga N N Ga N In In N Ga N N Ga N In In N Ga N N Ga N In In N Ga N N Ga N In In N Ga N N Ge Mg N N Mg Ge N N Ge Mg N N Mg Ge N N Ge Mg N N Mg Ge N N Ge Mg N N Mg Ge N N Ge Mg N N Mg Ge N N Ge Mg N N Mg Ge N N Ge Mg N N Mg Ge N N Ge Mg N N Mg Ge N N Ge Mg N N Mg Ge N N Ge Mg N N Mg Ge N N Ge Mg N N Mg Ge N N Ge Mg N N Mg Ge N", "substrate_atoms": 96, "positions_from_the_learned_potential_A": [[-5.01, 3.51, 6.96], [-5.01, 5.28, 7.32], [-6.69, 0.59, 7.91], [-6.68, 2.74, 7.91], [-6.69, 5.42, 10.06], [-6.68, 3.26, 10.07], [-5.01, 2.73, 10.97], [-5.01, 0.78, 11.08], [-5.01, 3.5, 12.76], [-5.01, 5.44, 12.86], [-6.68, 0.55, 13.77], [-6.68, 2.72, 13.83], [-6.68, 5.45, 15.86], [-6.68, 3.28, 15.92], [-5.01, 2.72, 16.83], [-5.01, 0.77, 16.93], [-5.01, 3.5, 18.61], [-5.01, 5.44, 18.71], [-6.68, 0.55, 19.62], [-6.68, 2.72, 19.68], [-6.68, 5.45, 21.71], [-6.68, 3.28, 21.77], [-5.01, 2.72, 22.68], [-5.01, 0.77, 22.78], [-4.91, 3.5, 24.47], [-4.93, 5.45, 24.58], [-6.65, 0.55, 25.34], [-6.63, 2.7, 25.36], [-6.68, 0.01, 27.39], [-6.66, 3.33, 27.43], [-5.25, 2.69, 28.62], [-5.23, 0.75, 28.72], [-1.67, 3.51, 6.96], [-1.67, 5.28, 7.32], [-3.34, 0.59, 7.91], [-3.34, 2.74, 7.91], [-3.34, 5.42, 10.06], [-3.34, 3.26, 10.07], [-1.67, 2.73, 10.97], [-1.67, 0.78, 11.08], [-1.67, 3.5, 12.76], [-1.67, 5.44, 12.86], [-3.34, 0.55, 13.77], [-3.34, 2.72, 13.83], [-3.34, 5.45, 15.86], [-3.34, 3.28, 15.92], [-1.67, 2.72, 16.83], [-1.67, 0.77, 16.93], [-1.67, 3.5, 18.61], [-1.67, 5.44, 18.71], [-3.34, 0.55, 19.62], [-3.34, 2.72, 19.68], [-3.34, 5.45, 21.71], [-3.34, 3.28, 21.77], [-1.67, 2.72, 22.68], [-1.67, 0.77, 22.78], [-1.77, 3.5, 24.48], [-1.74, 5.45, 24.58], [-3.33, 0.53, 25.7], [-3.34, 2.73, 25.75], [-3.29, 0.0, 28.01], [-3.36, 3.22, 28.01], [-1.44, 2.65, 28.68], [-1.41, 0.7, 28.85], [-8.35, 3.51, 6.96], [-8.36, 5.28, 7.32], [-0.0, 0.59, 7.91], [-10.02, 2.74, 7.91], [-0.0, 5.42, 10.06], [-0.0, 3.26, 10.07], [-8.35, 2.73, 10.97], [-8.36, 0.78, 11.08], [-8.35, 3.5, 12.76], [-8.35, 5.44, 12.86], [0.0, 0.55, 13.77], [0.0, 2.72, 13.83], [0.0, 5.45, 15.86], [0.0, 3.28, 15.92], [-8.35, 2.72, 16.83], [-8.35, 0.77, 16.93], [-8.35, 3.5, 18.61], [-8.35, 5.44, 18.71], [0.0, 0.55, 19.62], [0.0, 2.72, 19.68], [0.0, 5.45, 21.71], [0.0, 3.28, 21.77], [-8.35, 2.72, 22.68], [-8.35, 0.77, 22.78], [-8.36, 3.5, 24.44], [-8.35, 5.44, 24.52], [-0.03, 0.55, 25.37], [-0.06, 2.7, 25.38], [-10.01, 0.01, 27.43], [-0.05, 3.32, 27.47], [-8.36, 2.64, 27.85], [-8.33, 0.9, 28.22], [-6.03, 0.72, 49.04], [-5.46, 2.3, 48.59], [-8.05, 0.7, 48.89], [-3.71, 2.64, 48.76], [-6.23, 3.31, 47.31], [-5.59, 5.22, 47.26], [-8.07, 3.38, 47.2], [-3.52, 5.17, 47.1], [-3.53, 2.44, 45.66], [-8.05, 0.64, 45.55], [-5.6, 2.51, 45.49], [-6.21, 0.55, 45.42], [-3.71, 5.38, 43.99], [-8.1, 3.43, 43.88], [-5.54, 5.3, 43.86], [-6.02, 3.5, 43.74], [-6.02, 0.78, 42.32], [-5.54, 2.57, 42.2], [-8.1, 0.7, 42.18], [-3.71, 2.66, 42.06], [-6.21, 3.29, 40.64], [-5.6, 5.25, 40.53], [-8.05, 3.37, 40.51], [-3.52, 5.17, 40.39], [-3.52, 2.45, 38.96], [-8.05, 0.65, 38.85], [-5.6, 2.52, 38.83], [-6.21, 0.56, 38.71], [-3.71, 5.38, 37.29], [-8.1, 3.43, 37.17], [-5.54, 5.3, 37.16], [-6.02, 3.5, 37.04], [-6.02, 0.78, 35.61], [-5.54, 2.57, 35.5], [-8.1, 0.7, 35.48], [-3.7, 2.65, 35.4], [-6.22, 3.28, 33.94], [-5.65, 5.25, 33.79], [-8.05, 3.36, 33.81], [-3.56, 5.16, 33.75], [-3.59, 2.41, 32.38], [-8.13, 0.6, 32.08], [-5.62, 2.49, 32.14], [-6.28, 0.55, 31.89], [-3.63, 5.38, 30.72], [-7.91, 3.47, 30.6], [-5.4, 5.33, 30.42], [-5.81, 3.5, 30.28], [-1.02, 0.72, 49.04], [-0.45, 2.3, 48.59], [-3.03, 0.7, 48.89], [-8.72, 2.64, 48.76], [-1.22, 3.31, 47.31], [-0.58, 5.22, 47.26], [-3.05, 3.38, 47.2], [-8.53, 5.17, 47.1], [-8.54, 2.44, 45.66], [-3.03, 0.64, 45.55], [-0.59, 2.51, 45.49], [-1.2, 0.55, 45.42], [-8.72, 5.38, 43.99], [-3.09, 3.43, 43.88], [-0.53, 5.3, 43.86], [-1.01, 3.5, 43.74], [-1.01, 0.78, 42.32], [-0.53, 2.57, 42.2], [-3.09, 0.7, 42.18], [-8.72, 2.66, 42.06], [-1.2, 3.29, 40.64], [-0.59, 5.25, 40.53], [-3.04, 3.37, 40.51], [-8.53, 5.17, 40.39], [-8.53, 2.45, 38.96], [-3.04, 0.65, 38.85], [-0.59, 2.52, 38.83], [-1.2, 0.56, 38.71], [-8.72, 5.38, 37.29], [-3.09, 3.43, 37.17], [-0.53, 5.3, 37.16], [-1.01, 3.5, 37.04], [-1.01, 0.78, 35.61], [-0.53, 2.57, 35.5], [-3.09, 0.7, 35.48], [-8.72, 2.65, 35.36], [-1.2, 3.3, 33.94], [-0.55, 5.25, 33.82], [-3.04, 3.38, 33.85], [-8.49, 5.16, 33.7], [-8.52, 2.42, 32.25], [-3.03, 0.66, 32.24], [-0.58, 2.56, 32.07], [-1.21, 0.62, 32.06], [-8.92, 5.17, 30.71], [-3.27, 3.42, 30.65], [-0.71, 5.24, 30.48], [-1.24, 3.48, 30.36]], "relaxed_positions_A": [[-5.01, 3.51, 6.96], [-5.01, 5.28, 7.32], [-6.69, 0.59, 7.91], [-6.68, 2.74, 7.91], [-6.69, 5.42, 10.06], [-6.68, 3.26, 10.07], [-5.01, 2.73, 10.97], [-5.01, 0.78, 11.08], [-5.01, 3.5, 12.76], [-5.01, 5.44, 12.86], [-6.68, 0.55, 13.77], [-6.68, 2.72, 13.83], [-6.68, 5.45, 15.86], [-6.68, 3.28, 15.92], [-5.01, 2.72, 16.83], [-5.01, 0.77, 16.93], [-5.01, 3.5, 18.61], [-5.01, 5.44, 18.71], [-6.68, 0.55, 19.62], [-6.68, 2.72, 19.68], [-6.68, 5.45, 21.71], [-6.68, 3.28, 21.77], [-5.01, 2.72, 22.68], [-5.01, 0.77, 22.78], [-4.91, 3.5, 24.47], [-4.93, 5.44, 24.58], [-6.65, 0.55, 25.33], [-6.63, 2.69, 25.36], [-6.65, -0.01, 27.39], [-6.65, 3.32, 27.42], [-5.25, 2.68, 28.63], [-5.22, 0.75, 28.72], [-1.67, 3.51, 6.96], [-1.67, 5.28, 7.32], [-3.34, 0.59, 7.91], [-3.34, 2.74, 7.91], [-3.34, 5.42, 10.06], [-3.34, 3.26, 10.07], [-1.67, 2.73, 10.97], [-1.67, 0.78, 11.08], [-1.67, 3.5, 12.76], [-1.67, 5.44, 12.86], [-3.34, 0.55, 13.77], [-3.34, 2.72, 13.83], [-3.34, 5.45, 15.86], [-3.34, 3.28, 15.92], [-1.67, 2.72, 16.83], [-1.67, 0.77, 16.93], [-1.67, 3.5, 18.61], [-1.67, 5.44, 18.71], [-3.34, 0.55, 19.62], [-3.34, 2.72, 19.68], [-3.34, 5.45, 21.71], [-3.34, 3.28, 21.77], [-1.67, 2.72, 22.68], [-1.67, 0.77, 22.78], [-1.77, 3.5, 24.47], [-1.74, 5.45, 24.58], [-3.33, 0.53, 25.69], [-3.35, 2.73, 25.75], [-3.29, -0.0, 28.05], [-3.36, 3.22, 27.98], [-1.44, 2.65, 28.69], [-1.41, 0.71, 28.86], [-8.35, 3.51, 6.96], [-8.36, 5.28, 7.32], [-0.0, 0.59, 7.91], [-10.02, 2.74, 7.91], [-0.0, 5.42, 10.06], [-0.0, 3.26, 10.07], [-8.35, 2.73, 10.97], [-8.36, 0.78, 11.08], [-8.35, 3.5, 12.76], [-8.35, 5.44, 12.86], [0.0, 0.55, 13.77], [0.0, 2.72, 13.83], [0.0, 5.45, 15.86], [0.0, 3.28, 15.92], [-8.35, 2.72, 16.83], [-8.35, 0.77, 16.93], [-8.35, 3.5, 18.61], [-8.35, 5.44, 18.71], [0.0, 0.55, 19.62], [0.0, 2.72, 19.68], [0.0, 5.45, 21.71], [0.0, 3.28, 21.77], [-8.35, 2.72, 22.68], [-8.35, 0.77, 22.78], [-8.36, 3.5, 24.44], [-8.36, 5.44, 24.53], [-0.03, 0.55, 25.37], [-0.06, 2.69, 25.38], [-10.03, -0.0, 27.43], [-0.06, 3.31, 27.47], [-8.36, 2.62, 27.84], [-8.33, 0.87, 28.18], [-6.04, 0.72, 49.07], [-5.47, 2.3, 48.63], [-8.06, 0.71, 48.93], [-3.72, 2.64, 48.79], [-6.24, 3.31, 47.34], [-5.6, 5.22, 47.29], [-8.08, 3.38, 47.24], [-3.53, 5.17, 47.13], [-3.54, 2.44, 45.7], [-8.06, 0.65, 45.58], [-5.61, 2.52, 45.52], [-6.22, 0.56, 45.45], [-3.72, 5.39, 44.03], [-8.11, 3.43, 43.91], [-5.56, 5.3, 43.89], [-6.03, 3.5, 43.78], [-6.03, 0.78, 42.35], [-5.55, 2.58, 42.23], [-8.11, 0.7, 42.21], [-3.72, 2.66, 42.1], [-6.23, 3.29, 40.68], [-5.61, 5.25, 40.56], [-8.06, 3.38, 40.54], [-3.53, 5.17, 40.43], [-3.53, 2.45, 39.0], [-8.06, 0.65, 38.88], [-5.61, 2.53, 38.86], [-6.22, 0.57, 38.75], [-3.72, 5.39, 37.32], [-8.11, 3.43, 37.21], [-5.56, 5.3, 37.19], [-6.03, 3.5, 37.07], [-6.03, 0.78, 35.65], [-5.55, 2.58, 35.53], [-8.11, 0.7, 35.51], [-3.71, 2.66, 35.42], [-6.22, 3.28, 33.96], [-5.66, 5.26, 33.82], [-8.06, 3.37, 33.83], [-3.57, 5.17, 33.77], [-3.6, 2.42, 32.4], [-8.14, 0.62, 32.1], [-5.63, 2.49, 32.16], [-6.28, 0.55, 31.91], [-3.63, 5.38, 30.74], [-7.91, 3.5, 30.62], [-5.4, 5.33, 30.44], [-5.82, 3.5, 30.29], [-1.03, 0.72, 49.07], [-0.46, 2.3, 48.63], [-3.04, 0.71, 48.93], [-8.74, 2.64, 48.79], [-1.23, 3.31, 47.34], [-0.59, 5.22, 47.29], [-3.07, 3.38, 47.24], [-8.54, 5.17, 47.13], [-8.55, 2.44, 45.7], [-3.04, 0.65, 45.58], [-0.6, 2.52, 45.52], [-1.21, 0.56, 45.45], [-8.73, 5.39, 44.03], [-3.1, 3.43, 43.91], [-0.54, 5.3, 43.89], [-1.02, 3.5, 43.78], [-1.02, 0.78, 42.35], [-0.54, 2.58, 42.23], [-3.1, 0.7, 42.21], [-8.73, 2.66, 42.1], [-1.21, 3.29, 40.68], [-0.6, 5.25, 40.56], [-3.05, 3.38, 40.54], [-8.54, 5.17, 40.43], [-8.54, 2.45, 39.0], [-3.05, 0.65, 38.88], [-0.6, 2.53, 38.86], [-1.21, 0.57, 38.75], [-8.73, 5.39, 37.32], [-3.1, 3.43, 37.21], [-0.54, 5.3, 37.19], [-1.02, 3.5, 37.07], [-1.02, 0.78, 35.65], [-0.54, 2.58, 35.53], [-3.1, 0.7, 35.51], [-8.73, 2.66, 35.39], [-1.2, 3.3, 33.96], [-0.56, 5.26, 33.85], [-3.05, 3.39, 33.88], [-8.5, 5.18, 33.72], [-8.52, 2.44, 32.26], [-3.03, 0.66, 32.26], [-0.58, 2.56, 32.1], [-1.21, 0.61, 32.07], [-8.91, 5.21, 30.7], [-3.25, 3.43, 30.69], [-0.7, 5.25, 30.49], [-1.23, 3.48, 30.37]], "largest_force_eV_per_A": 0.075}, "run_times": ["structure search with the learned potential PET-MAD and D3 (192 atoms): 753 s on 16 vCPUs (AMD EPYC).", "r²SCAN+rVV10 potentials and edges of a bulk crystal in our DFT code, 2 runs (8 to 16 atoms): 4 to 9 s each on 16 vCPUs (AMD EPYC).", "HSE06 band edges of a bulk crystal in our DFT code, 2 runs (8 to 16 atoms): 14 to 22 s each on 16 vCPUs (AMD EPYC).", "r²SCAN+rVV10 relaxation of a slab in our DFT code, 7 runs (96 to 192 atoms): 71 to 1,028 s each on 16 vCPUs (AMD EPYC).", "r²SCAN+rVV10 single point of a slab in our DFT code, 7 runs (96 to 192 atoms): 32 to 161 s each on 16 vCPUs (AMD EPYC, Intel Xeon)."]}